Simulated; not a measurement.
{"formula": "Ba7Ag(BO3)6", "space_group": "P-1", "property": "magnetic ground state among collinear orders", "method": {"name": "r²SCAN", "program": "dft", "known_error": "On insulators without a U in our tests, it told rightly whether a magnet has a net moment or is an antiferromagnet in 124 of 135, missed measured ordered moments by 0.4 μB on average, and gave an order to 9 of 22 that really have none. Its competing phases and elements may have used one too. Put on one zero, their energies agreed within 0.13 meV per atom in nine of ten, but about one magnetic run in fifty ended in another state."}, "notes": ["The moments are spins alone, and a site's is that within a sphere whose radius is about 0.4 of its atom's shortest bond.", "A label such as O7 counts that element's sites, in the structure's order."], "caution": "Some of these results are doubtful; see the notes after them.", "values": {"magnetic_order": "ferromagnetic", "kind_of_order_is_decided_in_this_method": false, "net_moment_μB_per_formula_unit": 1.0, "magnetisation_T": 0.024, "site_moments_μB": {"Ag": 0.11, "O7": 0.08, "O3": 0.16, "O4": 0.03}, "list_of_orders": [{"order": "spins opposed in all of the O3–O3 pairs at 3.78 Å, none at 6.76 Å and none at 7.57 Å", "energy_meV_per_magnetic_atom": 0.0}, {"order": "parallel spins", "energy_meV_per_magnetic_atom": 0}, {"order": "spins opposed in none of the O3–O3 pairs at 3.78 Å, none at 6.76 Å and all at 7.57 Å", "energy_meV_per_magnetic_atom": 0.0}, {"order": "spins opposed in all of the O3–O3 pairs at 3.78 Å, none at 6.76 Å and all at 7.57 Å", "energy_meV_per_magnetic_atom": 0.1}]}, "structure": {"cell": {"a": 8.102, "b": 8.13, "c": 8.47, "alpha": 106.38, "beta": 105.25, "gamma": 105.46}, "sites": [["Ag", "1a", 0, 0, 0], ["Ba", "1h", 0.5, 0.5, 0.5], ["Ba", "2i", 0.1569, 0.7754, 0.6682], ["Ba", "2i", 0.2338, 0.3409, 0.8431], ["Ba", "2i", 0.3282, 0.8418, 0.2296], ["B", "2i", 0.1198, 0.4371, 0.1904], ["B", "2i", 0.1933, 0.1127, 0.4607], ["B", "2i", 0.4373, 0.1906, 0.1085], ["O", "2i", 0.0147, 0.7389, 0.9265], ["O", "2i", 0.0562, 0.5484, 0.2925], ["O", "2i", 0.0694, 0.9767, 0.3009], ["O", "2i", 0.1942, 0.2885, 0.5082], ["O", "2i", 0.258, 0.0793, 0.9816], ["O", "2i", 0.2933, 0.4922, 0.19], ["O", "2i", 0.3107, 0.0626, 0.5702], ["O", "2i", 0.4476, 0.7167, 0.9565], ["O", "2i", 0.4905, 0.1916, 0.275]], "relaxed_in": "r²SCAN", "starting_structure": "a guess, made by putting other elements into another crystal's structure, and relaxing or resizing it with learned potentials"}, "ground_state": {"method": "r²SCAN", "program": "dft", "energy_above_hull_meV_per_atom": 12}, "notes_on_the_results": {"notes": ["By their coarse meshes of k-points, the list's energies can be several meV off.", "The crystal's relaxation began in space group R-3 with 32 atoms in the primitive cell, and didn't keep that symmetry.", "The magnetic order is undecided, since the lowest states are too close to rank with confidence. One of them has opposed spins and no net moment, and the values are for another.", "This is the lowest state found from 14 collinear starts. The list's distances and energies, per Ag, are from rougher runs with fewer k-points, on one structure close to the final one. With the two compared states relaxed and with the full k-points, the best other state lies within 0.1 meV per Ag of it. The list leaves out further states, from +1.6 up.", "The starting structure's symmetry leaves electrons in a partly filled degenerate level, so strains that split it were tried too, and led to this state.", "In r²SCAN, a gap as narrow as this crystal's is often half the real one, or less."]}}